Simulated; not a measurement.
{"formula": "FrCuScF6", "space_group": "Imma", "property": "orbital make-up of the electronic states", "method": {"name": "r²SCAN, with Löwdin's projections of the states", "program": "our DFT code", "known_error": "In our tests on 61 crystals, our DFT code and VASP agreed within 0.05 eV on a centre and 1 point on a share nine times in ten, but another choice of orbitals often changes a share by 10 to 60% of itself, and typically moves a centre by 0.1 eV, or by 0.3 for an early metal's d and 0.7 for a metal's p."}, "notes": ["Our DFT code projects the states on free atoms' orbitals, made orthogonal by Löwdin's method, and our own script averages over energy, so counts and shares are approximate.", "A shell's centre is the mean energy of the middle 80% of its filled states, over all its element's atoms, and its marks are the means around their 10% and 90% points. Its count includes its share of the bonds, so a formally empty shell has one too.", "What a shell has below the lowest energy that is counted, as in the 2s bands of N, O and F, is left out, so its count can be short.", "Energies are from the valence-band top, and states are counted down to −12 eV. A shell may have gaps between its marks, so its centre is a mean and needn't be a level. Weight in a distant band can pull a mark far out, and the centre too.", "The shares of the highest filled and the lowest empty state are means over any states that are degenerate with them. Those within 0.3 eV can differ, since a flatter band nearby can outweigh that state.", "The rest of the states lies in shells that aren't named, such as most elements' outer s, or in no orbital, as between the atoms. Most metals' empty p shells aren't projected on, so their neighbours' counts and shares take in part of that weight.", "The d shell of Sc is wide enough to take in part of the neighbours' states, so its weight in the filled states can be too high.", "The values leave out spin–orbit coupling.", "The remaining notes are on the crystal's structure and ground state.", "Nearly all the compounds of Fr from which the hull is built are copies of like elements' compounds, so a missing competing phase is likelier than usual.", "r²SCAN can choose the wrong magnetic order, or give one to a crystal that really has none."], "caution": "The crystal's structure or ground state is in some doubt; see the notes after the results.", "structure": {"cell": {"a": 7.195, "b": 7.713, "c": 10.841}, "sites": [["Fr", "4e", 0, 0.25, 0.6073], ["Cu", "4c", 0.25, 0.25, 0.25], ["Sc", "4a", 0, 0, 0], ["F", "4e", 0, 0.25, 0.3025], ["F", "4e", 0, 0.25, 0.9349], ["F", "16j", 0.2009, 0.0567, 0.1204]], "relaxed_in": "r²SCAN", "starting_structure": "a guess, made by putting other elements into another crystal's structure, with its cell estimated from like compounds, by learned potentials and a fit to DFT's volumes"}, "values": {"filled_shells": {"Cu 3d": {"electrons_per_atom": 9.1, "centre_eV": -2.16, "lower_mark_eV": -5.2, "upper_mark_eV": -0.5}, "Sc 3d": {"electrons_per_atom": 1.0, "centre_eV": -5.01, "lower_mark_eV": -6.1, "upper_mark_eV": -3.4}, "F 2p": {"electrons_per_atom": 5.7, "centre_eV": -4.31, "lower_mark_eV": -5.8, "upper_mark_eV": -3.0}}, "shares_within_0.3_eV_of_the_valence_band_top_percent": {"Cu 3d": 78, "F 2p": 19, "Sc 3d": 1, "the rest": 2}, "shares_within_0.3_eV_of_the_conduction_band_bottom_percent": {"Cu 3d": 77, "F 2p": 19, "Sc 3d": 1, "the rest": 4}, "shares_of_the_highest_filled_state_percent": {"Cu 3d": 76, "F 2p": 22, "the rest": 2}, "shares_of_the_lowest_empty_state_percent": {"Cu 3d": 78, "F 2p": 17, "Sc 3d": 1, "the rest": 4}}, "ground_state": {"method": "r²SCAN", "program": "our DFT code", "energy_above_hull_meV_per_atom": 0, "magnetic_order": "antiferromagnetic"}, "notes_on_the_results": {"notes": ["The remaining notes are on the crystal's structure and ground state.", "Without a U, the gap in r²SCAN of a compound with moments on an open d shell can be several times too narrow."]}, "run_times": {"this_property": ["Our DFT code, r²SCAN single point with density of states (18 atoms, 5×5×5 k-mesh, 11×11×11 k-mesh for the density of states, spin-polarised): 3.3 min on 16 vCPUs (Intel Xeon)."]}}